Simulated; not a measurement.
{"formula": "Y2Ni7Zn3", "space_group": "P2/m", "property": "plasma frequency and Fermi velocity", "method": {"name": "r²SCAN", "program": "The DFT code and BoltzTraP2 26.3.1", "known_error": "In our tests on 28 metals, its plasma frequencies missed the measured ones by 13% in the median and were mostly too high, most of all in the magnets Fe and FeSn, at 1.7 and 2.6 times the measured."}, "notes": ["BoltzTraP2 interpolated the bands from 6699 irreducible k-points. The sums over the Fermi surface are at 300 K, without spin–orbit coupling. The plasma frequency is Drude's, unscreened. All electrons are taken to have one mean free path λ, which isn't calculated. Correlations that make electrons heavier are left out."], "structure": {"cell": {"a": 4.915, "b": 3.992, "c": 8.575, "beta": 90.85}, "sites": [["Y", "2m", 0.251, 0, 0.2422], ["Ni", "1b", 0, 0.5, 0], ["Ni", "1e", 0.5, 0.5, 0], ["Ni", "1f", 0, 0.5, 0.5], ["Ni", "2m", 0.2404, 0, 0.578], ["Ni", "2m", 0.2494, 0, 0.9218], ["Zn", "1h", 0.5, 0.5, 0.5], ["Zn", "2n", 0.241, 0.5, 0.7543]], "relaxed_in": "r²SCAN", "starting_structure": "a guess, made by putting other elements into another crystal's structure, and relaxing or resizing it with learned potentials"}, "values": {"plasma_frequency_eV": 3.27, "rms_fermi_velocity_1e5_m_per_s": 3.3, "resistivity_times_mean_free_path_1e-16_ohm_m2": 16.9, "lowest_plasma_frequency_eV": 3.02, "highest_plasma_frequency_eV": 3.55, "resistivity_times_mean_free_path_along_best_axis_1e-16_ohm_m2": 13.7, "resistivity_times_mean_free_path_along_worst_axis_1e-16_ohm_m2": 21.7}, "ground_state": {"method": "r²SCAN", "program": "dft", "energy_above_hull_meV_per_atom": 0, "magnetic_order": "none"}, "notes_on_the_results": {"notes": ["The plasma frequency is 3.55 eV along b, 3.22 at 22° from [101] and 3.02 at 9° from [10−1], with a root mean square of 3.27. On their own k-mesh, these sums have 0.53 states per eV and atom at the Fermi level.", "The resistivity times λ is 13.7 × 10⁻¹⁶ Ω m² along b, 17.2 at 10° from the normal to the bc plane and 21.7 at 10° from c, with a harmonic mean of 16.9."]}, "run_times": {"this_property": ["r²SCAN single point with band energies, 17 runs (12 atoms, 288 k-points): from 17 s (bands at 128 k-points) to 35 s (bands at 957 k-points) on 16 vCPUs (AMD EPYC), summing to 8.0 min.", "BoltzTraP2, band interpolation and Boltzmann transport, 4 runs (12 atoms, 8 bands): from 3 s (128 irreducible k-points) to 34 s (2,415 irreducible k-points) on 4 vCPUs (AMD EPYC), summing to 49 s.", "BoltzTraP2, band interpolation and Boltzmann transport (12 atoms, 8 bands, 6,699 irreducible k-points): 1.7 min on 32 vCPUs (AMD EPYC).", "Together these used 3.1 vCPU-hours."]}}